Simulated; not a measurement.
{"subject": "a clean grain boundary", "material": "WSi2 (C11b)", "boundary": "Σ5 (310)[001] symmetric tilt boundary", "method": "Plane-wave PAW DFT in our DFT code, at 0 K, without vibrations or spin–orbit coupling. The cell is a periodic bicrystal of 72 atoms, with two equivalent boundaries about 12 Å apart. r²SCAN relaxed its atoms (to 0.01 eV/Å, from a shaken start in place of the program's test for saddles) and its third vector, with the other two held at r²SCAN's bulk lattice. The boundary's energy is the bicrystal's excess over the perfect crystal, on the same k-points in the plane. The work of separation is the energy to part one boundary into two faces in the same repeat, so it has no plastic work and no larger reconstruction. The faces are as the cut leaves them, and may keep part of the boundary. r²SCAN relaxed the faces on a coarser mesh, and their energy is on the bicrystal's. The values in PBEsol and RPBE are single points on r²SCAN's structures, scaled evenly to each method's own bulk volume. The bicrystal's mesh has 90 k-points, a Gaussian smearing of 0.15 eV is extrapolated to none, and the smooth cutoff's middle is 450 eV in r²SCAN, 450 eV in PBEsol and 450 eV in RPBE. The search for lower electronic states was on for these energies.", "search": "Potentials only proposed the structures. 699 trials, many with annealing, varied the grains' slide and the boundary's number of atoms, in repeats of up to 2 coincidence cells, at the crystal's own composition. Most ran on the learned potential NEP89, and the learned potential PET-MAD ranked the best. The first two searches, which were independent, ended on the same energy. r²SCAN relaxed 3 candidates, and this is the lowest that ended soundly, or the simplest within 0.003 J/m² plus 0.7% of it. The cut is the weakest that the potential found among 63 flat and wavy ones.", "lab_check": "Our energies of conducting compounds' boundaries have no lab check, as we found no usable measurement.", "our_tests": "These are of samples from all our crystals. Of 62 boundaries searched again, about three times as long and from other seeds, 4 fell by 3 to 5% in energy and no other by over 1%. In 30, grains 1.7 times as thick changed the energy by 1.3% on average (at most 6.5%), and the excess volume by 0.03 Å (10% of its mean). Relaxing 13 again, with no symmetry and the program's own tolerances and test for saddles, left 12 within 0.5%, while one grain of the other transformed. On six, VASP's r²SCAN was within 3% of our DFT code's in the work of separation, and in the energy within 4%, or 0.003 J/m² for a twin of 0.02.", "doubts": ["Its work of separation is an upper bound, as a larger repeat or a further search may find a weaker cut."], "geometry": {"relation": "The upper grain is the lower one turned by 180° about the boundary's normal.", "disorientation_deg": 36.9, "lower_grain's_directions": {"x": "[001]", "y": "[1-30]"}, "r²SCAN_lattice_constants_A": [3.212, 3.212, 7.804], "in_series": ["symmetric tilt about [001], at 36.9° (the tilt angle, which is 0° on (100))", "twins by 180° about the boundary's normal"]}, "boundary_energy_J_m2": {"r²SCAN": 1.528, "PBEsol": 1.461, "RPBE": 1.318}, "work_of_separation_J_m2": {"r²SCAN": 3.86, "PBEsol": 4.23, "RPBE": 3.36}, "agreement": "The methods agree on the sign of the boundary's energy, and span 14% of r²SCAN's value. The methods agree on the sign of the work of separation, and span 23% of r²SCAN's value.", "r²SCAN_form": {"about": "A bond joins unlike atoms within 3.27 Å, so any between like atoms go uncounted. An atom is disturbed if its nearest shells, of twelve or more atoms, lie, as a root mean square, over a tenth of the shortest bond from their places in either grain. A hole's radius is the distance from its middle to the nearest nucleus. Counts are for one boundary.", "excess_volume_A3_per_A2": 0.27, "repeat_in_coincidence_cells": 1, "repeat's_area_A2": 39.6, "the_boundary's_plane_is": "a glide plane", "disturbed_atoms_per_nm2": 40.4, "net_bonds_missing_per_nm2": 10.1, "bonds_cut_in_separation_per_nm2": 20.2, "shortest_distances_A": {"bicrystal": {"Si–Si": 2.45, "Si–W": 2.49, "W–W": 3.09}, "bulk": {"Si–Si": 2.58, "Si–W": 2.61, "W–W": 3.21}}, "roomiest_hole's_radius_A": {"bicrystal": 2.0, "bulk": 1.74}}, "r²SCAN_sites": {"about": "The 9 most disturbed of the boundary's unlike sites, and then the bulk's.", "columns": ["element", "height_over_the_boundary_A", "in_each_repeat", "bonds", "shortest_bond_A", "mean_bond_A", "voronoi_volume_A3", "bader_charge_e"], "rows": [["Si", 0.63, 2, 5, 2.49, 2.64, 15.2, -0.09], ["W", 0.68, 2, 9, 2.5, 2.65, 14.7, 0.24], ["Si", 0.71, 2, 4, 2.55, 2.7, 14.9, -0.04], ["Si", 1.71, 2, 5, 2.5, 2.6, 13.8, -0.12], ["W", 1.7, 2, 9, 2.49, 2.6, 13.7, 0.1], ["Si", 1.62, 2, 4, 2.56, 2.64, 14.1, -0.08], ["W", 2.74, 2, 10, 2.55, 2.6, 13.3, 0.06], ["Si", 2.71, 2, 5, 2.59, 2.6, 13.1, -0.07], ["Si", 2.63, 2, 5, 2.52, 2.6, 13.5, 0.0], ["W", "bulk", null, 10, 2.61, 2.61, 13.4, 0.1], ["Si", "bulk", null, 5, 2.61, 2.61, 13.4, -0.05]]}, "r²SCAN_other_forms": [{"repeat_in_coincidence_cells": 2, "boundary_energy_J_m2": 1.61, "excess_volume_A3_per_A2": 0.26}, {"repeat_in_coincidence_cells": 1, "boundary_energy_J_m2": 1.805, "excess_volume_A3_per_A2": 0.22}], "r²SCAN_structure": {"about": "The relaxed bicrystal, in Cartesian Å. One boundary lies at z = 12.45, and the other at about 0.", "cell": [[3.902, -5.078, 0.0], [3.902, 5.078, 0.0], [0.0, 0.0, 24.91]], "atoms": ["Si 4.19 -2.22 0.63", "W 2.90 2.73 0.68", "Si 5.50 2.56 0.71", "Si 0.36 -0.26 1.62", "W 2.92 -0.24 1.70", "Si 5.52 -0.16 1.71", "Si 1.61 1.79 2.63", "Si 4.20 1.78 2.71", "W 2.94 -3.28 2.74", "W 6.83 -1.26 3.67", "Si 1.63 -1.26 3.67", "Si 4.23 -1.26 3.69", "Si 4.23 -4.33 4.71", "W 2.93 0.76 4.72", "Si 5.53 0.77 4.72", "Si 5.54 -2.29 5.71", "Si 4.21 2.80 5.72", "W 2.93 -2.28 5.73", "W 6.83 -0.26 6.73", "Si 1.64 -0.26 6.74", "Si 4.21 -0.25 6.74", "Si 4.22 -3.30 7.73", "W 2.93 1.78 7.74", "Si 5.53 1.79 7.75", "Si 5.52 -1.28 8.77", "Si 4.22 3.80 8.79", "W 2.93 -1.28 8.79", "W 6.82 0.74 9.71", "Si 1.65 0.76 9.74", "Si 4.24 0.75 9.83", "Si 4.23 -2.38 10.75", "W 2.93 2.77 10.76", "Si 5.49 2.80 10.84", "Si 0.35 -0.02 11.74", "W 2.95 -0.19 11.78", "Si 5.56 -0.32 11.82", "Si 3.61 2.22 13.09", "W 4.90 -2.73 13.13", "Si 2.31 -2.56 13.17", "Si 7.44 0.26 14.07", "W 4.88 0.24 14.15", "Si 2.28 0.16 14.16", "Si 6.20 -1.79 15.08", "Si 3.60 -1.78 15.17", "W 4.87 3.28 15.20", "W 0.98 1.26 16.12", "Si 6.17 1.26 16.12", "Si 3.57 1.26 16.14", "Si 3.58 4.33 17.16", "W 4.88 -0.76 17.17", "Si 2.27 -0.77 17.18", "Si 2.26 2.29 18.17", "Si 3.59 -2.80 18.17", "W 4.88 2.28 18.18", "W 0.98 0.26 19.18", "Si 6.17 0.26 19.19", "Si 3.59 0.25 19.20", "Si 3.58 3.30 20.19", "W 4.88 -1.78 20.19", "Si 2.28 -1.79 20.20", "Si 2.28 1.28 21.22", "Si 3.59 -3.80 21.24", "W 4.88 1.28 21.24", "W 0.99 -0.74 22.17", "Si 6.15 -0.76 22.20", "Si 3.56 -0.75 22.28", "Si 3.57 2.38 23.20", "W 4.87 -2.77 23.21", "Si 2.31 -2.80 23.29", "Si 7.45 0.02 24.20", "W 4.86 0.19 24.23", "Si 2.24 0.32 24.28"]}, "run_times": ["search for the boundary's low forms, on the learned potential NEP89 (in LAMMPS) and the learned potential PET-MAD, 2 runs: 325 to 576 s each on 16 vCPUs (AMD EPYC).", "r²SCAN relaxation of the bulk, in our DFT code (3 atoms): 136 s on 16 vCPUs (AMD EPYC).", "r²SCAN relaxation of one form of the boundary, with single points of it and of the perfect crystal, in our DFT code, 2 runs (72 atoms): 161 to 175 s each on 16 vCPUs (AMD EPYC).", "r²SCAN relaxation of one form of the boundary, with single points of it and of the perfect crystal, in our DFT code (144 atoms): 216 s on 32 vCPUs (AMD EPYC).", "r²SCAN single points of the bicrystal and the perfect crystal, in our DFT code, 2 runs (72 atoms): 280 to 343 s each on 16 vCPUs (AMD EPYC).", "search for the weakest cut, on the learned potential PET-MAD (72 atoms): 105 s on 16 vCPUs (AMD EPYC).", "r²SCAN relaxation and single point of the cleaved cell, in our DFT code (72 atoms): 537 s on 16 vCPUs (AMD EPYC).", "PBEsol relaxation of the bulk, in our DFT code (3 atoms): 106 s on 16 vCPUs (AMD EPYC).", "PBEsol single points of the bicrystal and the perfect crystal, in our DFT code (72 atoms): 228 s on 16 vCPUs (AMD EPYC).", "PBEsol single point of the cleaved cell, in our DFT code (72 atoms): 203 s on 16 vCPUs (AMD EPYC).", "RPBE relaxation of the bulk, in our DFT code (3 atoms): 105 s on 16 vCPUs (AMD EPYC).", "RPBE single points of the bicrystal and the perfect crystal, in our DFT code (72 atoms): 164 s on 16 vCPUs (AMD EPYC).", "RPBE single point of the cleaved cell, in our DFT code (72 atoms): 241 s on 16 vCPUs (AMD EPYC).", "r²SCAN single points of the bicrystal and the perfect crystal, in our DFT code (144 atoms): 413 s on 32 vCPUs (AMD EPYC)."]}